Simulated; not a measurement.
{"formula": "Nb2V3Pt", "space_group": "P6_3/mmc", "property": "plasma frequency and Fermi velocity", "method": {"name": "r²SCAN", "program": "The DFT code and BoltzTraP2 26.3.1", "known_error": "In our tests on 28 metals, its plasma frequencies missed the measured ones by 13% in the median and were mostly too high, most of all in the magnets Fe and FeSn, at 1.7 and 2.6 times the measured."}, "notes": ["BoltzTraP2 interpolated the bands from 1524 irreducible k-points. The sums over the Fermi surface are at 300 K, without spin–orbit coupling. The plasma frequency is Drude's, unscreened. All electrons are taken to have one mean free path λ, which isn't calculated. Correlations that make electrons heavier are left out."], "values": {"plasma_frequency_eV": 3.15, "rms_fermi_velocity_1e5_m_per_s": 2.43, "resistivity_times_mean_free_path_1e-16_ohm_m2": 13.6, "lowest_plasma_frequency_eV": 2.82, "highest_plasma_frequency_eV": 3.71, "resistivity_times_mean_free_path_along_best_axis_1e-16_ohm_m2": 10.2, "resistivity_times_mean_free_path_along_worst_axis_1e-16_ohm_m2": 16.3}, "structure": {"cell": {"a": 5.008, "c": 8.448}, "sites": [["Nb", "4f", "1/3", "2/3", 0.0585], ["V", "6h", 0.826, 0.652, 0.25], ["Pt", "2a", 0, 0, 0]], "relaxed_in": "r²SCAN", "starting_structure": "a guess, made by putting other elements into another crystal's structure, and relaxing or resizing it with learned potentials"}, "ground_state": {"method": "r²SCAN", "program": "dft", "energy_above_hull_meV_per_atom": 10, "magnetic_order": "none"}, "notes_on_the_results": {"notes": ["The plasma frequency is 2.82 eV in the ab plane and 3.71 along c, with a root mean square of 3.15. On their own k-mesh, these sums have 0.98 states per eV and atom at the Fermi level.", "The resistivity times λ is 16.3 × 10⁻¹⁶ Ω m² in the ab plane and 10.2 along c, with a harmonic mean of 13.6."]}, "run_times": {"this_property": ["r²SCAN single point with band energies (12 atoms, 320 k-points, bands at 48 k-points): 17 s on 4 vCPUs (AMD EPYC).", "r²SCAN single point with band energies, 9 runs (12 atoms, 320 k-points): from 10 s (bands at 105 k-points) to 33 s (bands at 320 k-points) on 16 vCPUs, summing to 3.0 min.", "BoltzTraP2, band interpolation and Boltzmann transport, 5 runs (12 atoms, 8 bands): from 4 s (48 irreducible k-points) to 24 s (1,524 irreducible k-points) on 4 vCPUs (AMD EPYC), summing to 43 s.", "Together these used 53 vCPU-minutes."]}}